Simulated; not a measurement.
{"step": "CH2OH* → CH2* + OH*", "face": "Rh(111)", "method": "r²SCAN+rVV10 single points in two plane-wave PAW programs, our DFT code and VASP 6.6.1 (at 600 eV, mostly on its GW or hard potentials, with real-space projectors and from a rough start in RPBE), on a saddle and the minima on its two sides, as rev-vdW-DF2 made them from a learned potential's path. They share the slab of 64 atoms, the k-mesh and the smearing. Both values are without spin, so that they can be compared. rev-vdW-DF2 found no moment at the saddle, though r²SCAN may have a lower, magnetic state. The minima needn't be the lowest states of the reactants and products, and a star marks what is adsorbed. This tests the programs, and says nothing of the functional's own error.", "bonded": {"before": "C to 1 Rh; O to 1 Rh", "top": "C to 1 Rh; O to 2 Rh", "after": "C to 3 Rh; H to 1 Rh; O to 2 Rh"}, "top_above_the_minimum_before_it_eV": {"our DFT code": 0.932, "VASP": 0.934, "difference": "0.002 eV, 0.2% of their mean size"}, "top_above_the_minimum_after_it_eV": {"our DFT code": 1.263, "VASP": 1.265, "difference": "0.002 eV, 0.2% of their mean size"}, "run_times": ["r²SCAN+rVV10 single point on a slab in our DFT code, with a search for lower electronic states, 3 runs (69 atoms): 126 to 167 s each on 16 vCPUs (AMD EPYC)."]}